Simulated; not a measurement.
{"material": "ScCo2Si2", "structure_type": "ThCr2Si2 type", "space_group": "I4/mmm (139)", "method": "Plane-wave PAW DFT, on a perfect, fully ordered crystal. r²SCAN, PBEsol and RPBE each relaxed it at 0 K within its space group, and searched its primitive cell for a lower electronic or magnetic state. Each keeps its own lattice. The main method is r²SCAN, whose lattice and moments any further method takes, with no such search. Spin–orbit coupling is left out unless it's named. The values are thermal means at 295 K over the interpolated bands' Fermi surface, of both spins. ρλ is the resistivity times the mean free path if every state has the same path, and at equal specularity and reflection a lower one usually means that walls and grain boundaries cost less. Its mean is that of the mean conductivity. The ballistic conductance is per area of the named plane. Sheets are counted in the double-zone scheme where the space group sticks bands together. A separate HSE06 run did search for a lower state, and the doubts give its result. These values have no lab check of their own.", "conventional_cell_by_method": {"r²SCAN": {"a_A": 3.7463, "c_A": 9.5402}, "PBEsol": {"a_A": 3.7281, "c_A": 9.5288}, "RPBE": {"a_A": 3.8, "c_A": 9.6755}}, "primitive_cell_in_r²SCAN": {"vectors_A": [[-1.8732, 1.8732, 4.7701], [1.8732, -1.8732, 4.7701], [1.8732, 1.8732, -4.7701]], "fractional_sites": [["Sc", 0.0, 0.0, 0.0], ["Co", 0.75, 0.25, 0.5], ["Co", 0.25, 0.75, 0.5], ["Si", 0.6247, 0.6247, 0.0], ["Si", 0.3753, 0.3753, 0.0]]}, "doubts": ["Some of these results are doubtful; see the notes after them."], "by_method": {"r²SCAN": {"rho_lambda_1e-16_ohm_m2": {"along a": 17.8, "along c": 10.5, "mean": 14.4}, "ballistic_conductance_1e15_S_m2": {"(001)": 0.629, "(100)": 0.458, "(110)": 0.443, "(101)": 0.484, "(111)": 0.467, "mean over all planes": 0.519}, "area_of_both_spins_per_A2": 21.2, "mean_speed_1e5_m_s": 5.05, "states_per_eV_and_atom": 0.41}, "PBEsol": {"rho_lambda_1e-16_ohm_m2": {"along a": 17.1, "along c": 10.1, "mean": 13.9}, "ballistic_conductance_1e15_S_m2": {"(001)": 0.654, "(100)": 0.478, "(110)": 0.461, "(101)": 0.504, "(111)": 0.487, "mean over all planes": 0.541}, "area_of_both_spins_per_A2": 22.0, "mean_speed_1e5_m_s": 4.48, "states_per_eV_and_atom": 0.525}, "RPBE": {"rho_lambda_1e-16_ohm_m2": {"along a": 17.7, "along c": 10.6, "mean": 14.5}, "ballistic_conductance_1e15_S_m2": {"(001)": 0.623, "(100)": 0.459, "(110)": 0.444, "(101)": 0.483, "(111)": 0.469, "mean over all planes": 0.518}, "area_of_both_spins_per_A2": 21.1, "mean_speed_1e5_m_s": 4.28, "states_per_eV_and_atom": 0.546}, "r²SCAN with spin–orbit coupling": {"rho_lambda_1e-16_ohm_m2": {"along a": 17.9, "along c": 10.5, "mean": 14.5}, "ballistic_conductance_1e15_S_m2": {"(001)": 0.627, "(100)": 0.457, "(110)": 0.442, "(101)": 0.483, "(111)": 0.466, "mean over all planes": 0.518}, "area_of_both_spins_per_A2": 21.1, "mean_speed_1e5_m_s": 5.03, "states_per_eV_and_atom": 0.409}, "LAK": {"rho_lambda_1e-16_ohm_m2": {"along a": 18.2, "along c": 10.5, "mean": 14.7}, "ballistic_conductance_1e15_S_m2": {"(001)": 0.625, "(100)": 0.451, "(110)": 0.434, "(101)": 0.478, "(111)": 0.458, "mean over all planes": 0.512}, "area_of_both_spins_per_A2": 20.9, "mean_speed_1e5_m_s": 5.46, "states_per_eV_and_atom": 0.348}, "TASK": {"rho_lambda_1e-16_ohm_m2": {"along a": 17.7, "along c": 10.6, "mean": 14.4}, "ballistic_conductance_1e15_S_m2": {"(001)": 0.626, "(100)": 0.46, "(110)": 0.448, "(101)": 0.483, "(111)": 0.471, "mean over all planes": 0.52}, "area_of_both_spins_per_A2": 21.2, "mean_speed_1e5_m_s": 5.28, "states_per_eV_and_atom": 0.383}, "HSE06": {"rho_lambda_1e-16_ohm_m2": {"along a": 19.8, "along c": 9.95, "mean": 14.9}, "ballistic_conductance_1e15_S_m2": {"(001)": 0.647, "(100)": 0.429, "(110)": 0.412, "(101)": 0.462, "(111)": 0.436, "mean over all planes": 0.504}, "area_of_both_spins_per_A2": 20.5, "mean_speed_1e5_m_s": 7.44, "states_per_eV_and_atom": 0.238}}, "mean_rho_lambda": {"range_across_methods_as_percent_of_their_mean": 7.0, "over_copper's_in_the_same_functional": {"r²SCAN": 2.2, "PBEsol": 2.13, "RPBE": 2.09, "r²SCAN with spin–orbit coupling": 2.2, "LAK": 2.22, "TASK": 2.19, "HSE06": 2.26}}, "sheets_in_r²SCAN_at_0_K_with_at_least_1_percent_of_the_area": [{"copies": 1, "form": "open", "percent_of_the_area": 65.0, "mean_speed_1e5_m_s": 4.42}, {"copies": 1, "form": "closed, around holes", "percent_of_the_area": 35.0, "mean_speed_1e5_m_s": 6.2}], "percent_of_the_projected_states_within_0.1_eV_of_the_Fermi_level_in_r²SCAN": {"Sc s": 1, "Sc p": 1, "Sc d": 29, "Co s": 1, "Co p": 3, "Co d": 45, "Si s": 2, "Si p": 16, "Si d": 2}, "notes_on_the_results": {"doubts": ["In HSE06 the program warned of a possible lower state, with a gap or unpaired spins, though true metals can get that warning too. A search of the primitive cell found one 29 meV an atom lower, with opposed moments of up to 1.21 µB. All other HSE06 values here are of the higher state. In HSE06 the lower one's mean ρλ is 15.1e-16 Ω m², or 1.01 times the higher one's. Hybrids tend to overstate metals' magnetism, and no finer mesh was tried, so the real crystal may have no such state."]}, "run_times": ["r²SCAN relaxation of the crystal, with a search for lower electronic states, in the DFT code (5 atoms): 247 s on 32 vCPUs (AMD EPYC).", "PBEsol relaxation of the crystal, with a search for lower electronic states, in the DFT code (5 atoms): 120 s on 32 vCPUs (AMD EPYC).", "RPBE relaxation of the crystal, with a search for lower electronic states, in the DFT code (5 atoms): 186 s on 32 vCPUs (AMD EPYC).", "r²SCAN Fermi surface, in the DFT code (5 atoms): 24 s on 16 vCPUs (AMD EPYC).", "PBEsol Fermi surface, in the DFT code (5 atoms): 12 s on 16 vCPUs (AMD EPYC).", "RPBE Fermi surface, in the DFT code (5 atoms): 10 s on 16 vCPUs (AMD EPYC).", "r²SCAN with spin–orbit coupling Fermi surface, in the DFT code (5 atoms): 35 s on 16 vCPUs (AMD EPYC).", "LAK Fermi surface, in the DFT code (5 atoms): 20 s on 16 vCPUs (AMD EPYC).", "TASK Fermi surface, in the DFT code (5 atoms): 19 s on 16 vCPUs (AMD EPYC).", "HSE06 Fermi surface, in the DFT code (5 atoms): 48 s on 16 vCPUs (AMD EPYC).", "HSE06 Fermi surface after a search for lower electronic states, in the DFT code (5 atoms): 360 s on 16 vCPUs (AMD EPYC)."]}